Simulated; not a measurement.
{"reaction": "WH2(CH3)4 + SiH4 → WH3(CH3)3 + SiH3CH3", "what": "Exchange of ligands in the gas: CH3 on W changes places with H on the Si of SiH4.", "about": "One reaction of two uncharged molecules in the gas. The first is a precursor for atomic layer or chemical vapour deposition, a fragment of one or the product of its earlier exchanges, and the other a co-reactant, etchant, by-product or radical that it may meet. Such reactions run where doses overlap, and are only analogues of those on a surface. The reaction was listed by rule, so the same pair may react faster in another way, and its molecules may never have been made. Each is taken as a monomer, though some, such as BH3 and many of Al's, dimerise. Formulas show which atoms are joined, and no multiple bonds.", "method": {"program": "PySCF 2.15.1, in Gaussian basis sets with density fitting. Elements beyond Kr have scalar-relativistic core potentials, and lighter ones no relativity.", "search": "The learned potential OrbMol-v2 searched each molecule's shapes, conformers and spins. It sought the path from random guesses with the bonds half made, and by drawing the free molecules together, and followed each saddle down on both sides. Isomers of one complex are taken to interconvert freely.", "structures": "The lowest few forms of each molecule and the lowest path's saddles were relaxed in ωB97X-D3(BJ), in def2-TZVP with def2-SVP on C and H. So were that path's intermediates, and the reactants' complex and the deepest one where the potential binds them by over 34 kJ/mol, in one whole spin. That functional also gave the harmonic vibrations (by finite differences), the dipoles, the Mayer bond orders and the Hirshfeld charges, whose free atoms are spherical, spin-restricted Hartree–Fock ones.", "energies": "Single points on those structures in def2-TZVPD, with no counterpoise correction. ωB97M-V is the main method, and each molecule has the spin that is lowest in it. Open shells are unrestricted, and so is a singlet saddle, pair's complex or molecule with a partly filled d shell, where ωB97X-D3(BJ) finds that lower. Those states were tested for stability only in that functional, from which the others start. The d⁰ molecules of Cr, Ru and Os were tested too, unless a doubt says otherwise, but are taken as open shells only where all four functionals prefer that by 8 kJ/mol or more, since exact exchange favours it. Other singlet molecules are restricted and untested. r²SCAN has no exact exchange, and usually puts barriers too low. Spin–orbit coupling is left out, but for the levels of free O, OH and halogen atoms, which are from separate first-order PBE0 runs in our DFT code.", "CCSD(T)": "On restricted Hartree–Fock orbitals with a frozen core, in def2-TZVPP, plus MP2's change on going to def2-QZVPP. It isn't extrapolated to a complete basis. Transition metals' outer s and p shells, and the d shells of Ga to Br and In to I, are correlated in these valence bases with no counterpoise correction, which overbinds their saddles and complexes (by up to 26 kJ/mol, or 39%, in a few tests in MP2).", "thermal_terms": "Ideal gases at 1 bar, of rigid rotors with unscaled harmonic vibrations, each in one conformer. The entropy of modes under about 100 cm⁻¹ is damped by Grimme's formula. All the methods share these terms.", "rates": "Transition-state theory from the free reactants over each saddle, with Eckart's tunnelling. That is in series with their meeting, as hard spheres 5 Å across, and with the products' parting, by detailed balance with such a meeting (or for a single product, with its falling apart at kT/h). They're forward rates, in the limit of high pressure, with any complex in a steady state. An error of 10 kJ/mol changes one eightfold at 300 °C. The shared entropies' error can be tenfold too, and isn't in the spread."}, "known_errors": ["Against measurements on small molecules, ωB97M-V missed three of our five marks. Its reaction enthalpies are off by 7 kJ/mol on average (8%) in 27 cases with no transition metal, which passed, and by 20 (24%) in 14 with one, which missed. Its 16 rates of abstraction are off threefold on average, which passed. Its 12 other rates are off twentyfold, and their changes between like cases by 106%, which missed. The worst are its only two of transition metals: Ti(NMe2)4 with NH3 is ten million times too slow, for no known reason, and Fe(CO)4 with H2, which changes spin, 20,000 times too fast. Its 20 activation energies are off by 7 kJ/mol (42%), which missed. In that order CCSD(T), which lacks that Ti case, is off by 6%, 16%, elevenfold, eightfold and 21%. Four more cases have no calculated rate. Nearly all the rates are of silanes and germanes, and none is of Mo, W, Ru, Rh or Ir, nor of an exchange between centres, a silylation, an addition to an oxo or a transfer of O.", "In 47 random cases with a rate, most of them small, a separate search from other random starts gave one over ten times higher in 1 (2%), by 300,000 times, and over ten times lower in 2.", "DFT refines only the potential's lowest saddle for a stage, unless that fails. "], "molecules": {"WH2(CH3)4": {"spin": "singlet", "reacting_bonds": ["W–C 2.10 Å, order 1.10"], "charges_e": ["W +0.54"], "dipole_D": 1.91, "symmetry_number": 1}, "SiH4": {"spin": "singlet", "reacting_bonds": ["Si–H 1.48 Å, order 0.96"], "charges_e": ["Si +0.29"], "dipole_D": 0.0, "symmetry_number": 12}, "WH3(CH3)3": {"spin": "singlet", "reacting_bonds": ["W–H 1.67 Å, order 0.93"], "charges_e": ["W +0.49"], "dipole_D": 2.18, "symmetry_number": 3}, "SiH3CH3": {"spin": "singlet", "reacting_bonds": ["Si–C 1.87 Å, order 1.10"], "charges_e": ["Si +0.31"], "dipole_D": 0.83, "symmetry_number": 3}}, "reaction_enthalpy_at_298_K_kJ_mol": {"ωB97M-V": -57.4, "PW6B95-D3(BJ)": -55.1, "PBE0-D3(BJ)": -59.3, "r²SCAN-D4": -55.7, "CCSD(T)": -51.7, "range": "7.6 kJ/mol, 14% of their mean size", "signs": "agree"}, "of_which_zero_point_kJ_mol": 2.5, "reaction_entropy_at_298_K_J_mol_K": 8.9, "ωB97M-V_reaction_free_energy_at_1_bar_kJ_mol": {"100 °C": -61.0, "200 °C": -62.2, "300 °C": -63.4, "400 °C": -64.7}, "paths": [{"whole_spin": "singlet", "tries": 128, "path": "The lowest found. A lower one may exist.", "stages": [{"saddle_between": "the reactants' complex and the products' complex, by descents on the potential, whose saddle is like this one", "imaginary_mode_cm-1": "231i", "enthalpy_over_the_free_reactants_at_298_K_kJ_mol": {"ωB97M-V": 38.2, "PW6B95-D3(BJ)": 31.9, "PBE0-D3(BJ)": 31.1, "r²SCAN-D4": 38.4, "CCSD(T)": 37.5, "range": "7.3 kJ/mol, 21% of their mean size", "signs": "agree"}, "of_which_zero_point_kJ_mol": 18.0, "entropy_at_298_K_J_mol_K": -180.9, "parting": ["W–C 2.50 Å, order 0.33", "Si–H 1.87 Å, order 0.20"], "forming": ["W–H 1.70 Å, order 0.70", "Si–C 2.03 Å, order 0.79"], "other_bonds_between_the_two": ["W–Si 2.85 Å, order 0.37"], "charge_on_the_first_reactants_atoms_e": 0.08, "structure_Å": "W 0.00 0.00 0.00; C 2.02 0.88 1.19; H 1.88 1.59 2.01; H 3.09 0.61 1.11; H 1.84 1.43 0.26; C -0.61 1.89 0.76; H -0.25 2.28 1.72; H -0.38 2.62 -0.04; H -1.71 1.80 0.82; C -1.39 0.12 -1.60; H -2.43 0.30 -1.28; H -1.39 -0.77 -2.24; H -1.07 0.99 -2.22; C 1.62 -0.51 -1.28; H 1.22 -1.35 -1.87; H 1.76 0.35 -1.97; H 2.59 -0.81 -0.88; H -0.37 -0.26 1.62; H -1.08 -1.25 0.27; Si 1.70 -0.91 2.10; H 0.71 -1.81 2.76; H 2.35 -0.32 3.31; H 0.66 -1.43 0.62; H 2.74 -1.78 1.47"}]}], "rates": {"°C": [100, 200, 300, 400], "log10_rate_constant_cm3_per_molecule_and_s": {"ωB97M-V": [-21.1, -19.8, -18.9, -18.2], "PW6B95-D3(BJ)": [-20.3, -19.1, -18.3, -17.7], "PBE0-D3(BJ)": [-20.2, -19.0, -18.2, -17.7], "r²SCAN-D4": [-21.2, -19.8, -18.9, -18.2], "CCSD(T)": [-21.1, -19.7, -18.8, -18.2], "range": [1.0, 0.8, 0.7, 0.5]}, "ωB97M-V_log10_chance_per_collision": [-11.8, -10.5, -9.6, -9.0], "ωB97M-V_limited_at_300_°C_by": "a saddle", "ωB97M-V_tunnelling_factor_at_the_highest_saddle": [1.0, 1.0, 1.0, 1.0]}, "doubts": ["Some of these results are doubtful; see the notes after them."], "notes_on_the_results": {"doubts": ["On the potential the singlet saddle's descent towards the reactants stops in a strained form, about 25 kJ/mol over them. The way between the two wasn't sought, so the barrier may be higher."]}, "run_times": ["search over shapes, conformers and spins, with the learned potential OrbMol-v2, 4 runs (5 to 19 atoms): 13 to 38 s each on 4 vCPUs (AMD EPYC, Intel Xeon).", "ωB97X-D3(BJ) relaxations and vibrations, and single points in four functionals, in PySCF, 3 runs (16 to 19 atoms): 497 to 816 s each on 8 vCPUs (AMD EPYC).", "search for forms with the ligands in other places, with the learned potential OrbMol-v2, 2 runs (16 to 19 atoms): 76 to 107 s each on 4 vCPUs (AMD EPYC).", "ωB97X-D3(BJ) relaxations and vibrations, and single points in four functionals, in PySCF, 3 runs (5 to 16 atoms): 24 to 530 s each on 4 vCPUs (AMD EPYC).", "search for a reaction's path, with the learned potential OrbMol-v2, 2 runs (24 atoms): 432 to 1,180 s each on 16 vCPUs (AMD EPYC, Intel Xeon).", "ωB97X-D3(BJ) saddle search and vibrations, and single points in four functionals, in PySCF (24 atoms): 1,382 s on 8 vCPUs (AMD EPYC).", "CCSD(T) in a triple-zeta basis, and MP2 in that and a quadruple-zeta one, in PySCF (24 atoms): 6,487 s on 32 vCPUs (AMD EPYC).", "CCSD(T) in a triple-zeta basis, and MP2 in that and a quadruple-zeta one, in PySCF, 2 runs (16 to 19 atoms): 1,059 to 1,740 s each on 16 vCPUs (AMD EPYC).", "CCSD(T) in a triple-zeta basis, and MP2 in that and a quadruple-zeta one, in PySCF, 2 runs (5 to 8 atoms): 38 to 39 s each on 4 vCPUs (AMD EPYC)."]}